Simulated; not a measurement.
{"subject": "Diffusion of O along the Σ9 (114)[1-10] symmetric tilt boundary of Ir (fcc)", "series": ["Solutes and the host's own atoms diffusing along the Σ9 (114)[1-10] symmetric tilt boundary of Ir (fcc), in which the moving element changes", "Diffusion of O along grain boundaries of Ir (fcc), in which the boundary changes", "Diffusion of O along the Σ9 (114)[1-10] symmetric tilt boundary of metals, in which the host changes"], "method": "Plane-wave PAW r²SCAN, at a cutoff of 570 eV, with no spin–orbit coupling, zero-point energy, tunnelling or entropy. The periodic cell has 200 sites and one defect, 10.9 Å from its images. Its size is fixed, as are the atoms at its second boundary, 11.6 Å away. The perfect crystal's cell has 108 sites, and meshes that are about as dense. A learned potential proposed the defect's forms and the hops between them, some of several atoms at once, within about 4.5 Å of the boundary. An optimiser of ours then relaxed on r²SCAN's forces the forms that might be lowest, and the forms and saddles of the lowest routes, aiming at 0.03 eV/Å, on 4 k-points and with a Gaussian smearing of 0.25 eV. Those runs had no spin. Hops in which atoms pass from site to site in a ring round the cell were left out. Each relaxed hop was traced from end to end, in steps that move no atom by more than about 1 Å, so a short one may have no points but its ends and its top. No frequencies were calculated. Each energy is a single point on 21 k-points, with a search for lower electronic states, extrapolated from a smearing of 0.15 eV. There the program solves a few k-points and interpolates to the rest, and the search's trials take a coarser mesh. The other methods are such single points on r²SCAN's deciding structures, on 21 k-points, scaled to their own volume of Ir: PBEsol (510 eV, lengths × 0.9959) and RPBE (510 eV, lengths × 1.011). Lengths, charges and moments are r²SCAN's. A route is a chain of hops that carries O on without end, at least partly along the named direction, and its migration barrier is its highest point over that defect's lowest form. Each activation energy counts from the lowest state in its own cell, so where the boundary binds the mover it can have a higher one than the crystal and still carry more. An activation energy adds the cost of forming that defect from the lowest state of O in the same cell, with the host's atoms taken from or given to the perfect crystal. O was made to travel only as an interstitial.", "known_errors": "In random cases without a gap, a second search, twice as hard and on another potential, changed the easiest direction's value by 0.03 eV on average (2% of the mean value), and by over 0.1 eV in 4 of 32, and the other direction's by 0.02 eV on average (1% of the mean value), and by over 0.1 eV in 3 of 32. In tests, mostly of metals' grain boundaries, a new search in a cell of about twice the area changed the easiest direction's value by 0.15 eV on average (8% of the mean value), and by over 0.1 eV in 7 of 12, and the other direction's by 0.13 eV on average (6% of the mean value), and by over 0.1 eV in 3 of 11. One ordered boundary or interface at 0 K isn't a real one, which is more disordered and has many routes.", "lab_check": "This sort missed its lab check, of activation energies in metals. Differences between guests in one metal were off by 0.41 eV, or 148% of their measured size. Differences between metals' self-diffusion were off by 0.50 eV, or 54% of their measured size. Most guests' measurements are of the triple product, which includes segregation, and were compared with the route's top over the guest in the perfect crystal. The median of three of our higher-energy boundaries stood for a polycrystal. Each was taken in its easiest direction, though a real polycrystal needs the harder ones too.", "clean_boundary": {"method": "r²SCAN", "crystal": "fcc", "sigma": 9, "disorientation_deg": 38.94, "energy_J_m2": 1.63, "excess_volume_A": 0.31, "work_of_separation_J_m2": 4.76, "roomiest_hole_radius_A": 2.07, "roomiest_hole_radius_in_the_bulk_A": 1.92, "repeat_in_coincidence_cells": 1, "found_by": "A search of 18,417 trials on interatomic potentials, ranked by the learned PET-MAD, varied the grains' slide, the boundary's number of atoms and its repeat, at the crystal's composition. r²SCAN relaxed the lowest candidates, and this is the lowest of those that ended soundly, or the simplest that ties with it. Another form lies within 3% of its energy."}, "in_the_perfect_crystal": [{"defect": "O on a site", "searched": {"PET-MAD": {"starts": 5, "forms": 1}, "r²SCAN": {"forms": 1}}, "forms": [{"form": "A", "O": {"neighbours_A": {"Ir": [1.98, 1.98, 1.98]}, "next_atom_beyond_those_A": 2.99, "Voronoi_volume_A3": 13.6, "from_the_nearest_Ir_site_A": 1.2, "Bader_charge_e": -0.85}, "over_the_lowest_form_eV": {"r²SCAN": 0.0}}], "lowest_form_over_the_lowest_state_of_O_here_eV": {"r²SCAN": 0.0, "PBEsol": 0.0, "RPBE": 0.0}}, {"defect": "O as an interstitial", "searched": {"PET-MAD": {"starts": 23, "forms": 2, "paths": 8}, "r²SCAN": {"forms": 2, "paths": 2}}, "forms": [{"form": "A", "O": {"neighbours_A": {"Ir": [1.94, 1.94, 1.94, 1.94]}, "next_atom_beyond_those_A": 3.19, "Voronoi_volume_A3": 10.7, "Bader_charge_e": -0.95}, "over_the_lowest_form_eV": {"r²SCAN": 0.0}}, {"form": "B", "O": {"neighbours_A": {"Ir": [1.91, 1.92, 2.1, 2.11, 2.46, 2.48]}, "next_atom_beyond_those_A": 2.92, "Voronoi_volume_A3": 9.6, "Bader_charge_e": -0.93}, "over_the_lowest_form_eV": {"r²SCAN": 2.51}}], "lowest_form_over_the_lowest_state_of_O_here_eV": {"r²SCAN": 0.3, "PBEsol": 0.3, "RPBE": 0.42}, "main_hops": [{"hop": 1, "between_forms": ["A", "B"], "atoms_that_move_A": [["O", 1.28]], "O_at_the_top": {"neighbours_A": {"Ir": [1.91, 1.91, 1.91]}, "next_atom_beyond_those_A": 2.51, "Voronoi_volume_A3": 9.9, "Bader_charge_e": -0.94}, "top_over_its_two_ends_eV": {"r²SCAN": [2.56, 0.05]}, "top_over_the_lowest_form_eV": {"r²SCAN": 2.56}}], "lowest_route_in_any_direction": {"hops_in_a_repeat": 2, "repeat_A": 2.72, "highest_hop": 1, "migration_barrier_eV": {"r²SCAN": 2.56, "PBEsol": 2.35, "RPBE": 2.21}}}], "at_the_boundary": [{"defect": "O on a site", "searched": {"PET-MAD": {"starts": 35, "forms": 21}, "r²SCAN": {"forms": 2}}, "forms": [{"form": "A", "O": {"height_A": 0.55, "neighbours_A": {"Ir": [2.06, 2.06, 2.07, 2.12]}, "next_atom_beyond_those_A": 3.29, "Voronoi_volume_A3": 14.2, "from_the_nearest_Ir_site_A": 1.88, "Bader_charge_e": -0.92}, "over_the_lowest_form_eV": {"r²SCAN": 0.0}}], "lowest_form_over_the_lowest_state_of_O_here_eV": {"r²SCAN": 0.0, "PBEsol": 0.0, "RPBE": 0.0}}, {"defect": "O as an interstitial", "searched": {"PET-MAD": {"starts": 116, "forms": 60, "paths": 445}, "r²SCAN": {"forms": 22, "paths": 16, "further_tops_looked_at": 17}}, "forms": [{"form": "A", "O": {"height_A": 0.7, "neighbours_A": {"Ir": [1.96, 1.99, 1.99, 2.02]}, "next_atom_beyond_those_A": 3.05, "Voronoi_volume_A3": 11.5, "Bader_charge_e": -0.94}, "over_the_lowest_form_eV": {"r²SCAN": 0.0}}, {"form": "B", "O": {"height_A": 0.43, "neighbours_A": {"Ir": [2.04, 2.1, 2.15, 2.15, 2.25]}, "next_atom_beyond_those_A": 3.17, "Voronoi_volume_A3": 11.8, "Bader_charge_e": -0.93}, "over_the_lowest_form_eV": {"r²SCAN": 0.1}}, {"form": "C", "O": {"height_A": 0.09, "neighbours_A": {"Ir": [1.94, 1.96, 1.96]}, "next_atom_beyond_those_A": 2.78, "Voronoi_volume_A3": 12.0, "Bader_charge_e": -0.9}, "over_the_lowest_form_eV": {"r²SCAN": 0.16}}, {"form": "D", "O": {"height_A": 0.72, "neighbours_A": {"Ir": [1.91, 2.01, 2.01]}, "next_atom_beyond_those_A": 2.49, "Voronoi_volume_A3": 11.4, "Bader_charge_e": -0.9}, "over_the_lowest_form_eV": {"r²SCAN": 0.71}}, {"form": "E", "O": {"height_A": 1.27, "neighbours_A": {"Ir": [1.98, 2.0, 2.0]}, "next_atom_beyond_those_A": 2.68, "Voronoi_volume_A3": 12.3, "Bader_charge_e": -0.88}, "host_atoms_well_off_their_sites": 1, "over_the_lowest_form_eV": {"r²SCAN": 1.1}}, {"form": "F", "O": {"height_A": 1.76, "neighbours_A": {"Ir": [1.87, 1.88, 1.89]}, "next_atom_beyond_those_A": 2.92, "Voronoi_volume_A3": 11.8, "Bader_charge_e": -0.91}, "over_the_lowest_form_eV": {"r²SCAN": 1.26}}, {"form": "G", "O": {"height_A": 1.6, "neighbours_A": {"Ir": [2.07, 2.07, 2.07, 2.09, 2.09]}, "next_atom_beyond_those_A": 3.06, "Voronoi_volume_A3": 10.9, "Bader_charge_e": -0.95}, "over_the_lowest_form_eV": {"r²SCAN": 1.84}}, {"form": "H", "O": {"height_A": 0.26, "neighbours_A": {"Ir": [1.97, 1.97, 1.98, 2.05]}, "next_atom_beyond_those_A": 2.74, "Voronoi_volume_A3": 10.7, "Bader_charge_e": -0.94}, "over_the_lowest_form_eV": {"r²SCAN": 1.93}}], "lowest_form_over_the_lowest_state_of_O_here_eV": {"r²SCAN": 0.24, "PBEsol": 0.15, "RPBE": 0.28}, "main_hops": [{"hop": 1, "between_forms": ["B", "C"], "atoms_that_move_A": [["O", 1.5]], "O_at_the_top": {"height_A": 0.38, "neighbours_A": {"Ir": [1.96, 2.04, 2.11]}, "next_atom_beyond_those_A": 2.56, "Voronoi_volume_A3": 12.1, "Bader_charge_e": -0.91}, "top_over_its_two_ends_eV": {"r²SCAN": [0.48, 0.42]}, "top_over_the_lowest_form_eV": {"r²SCAN": 0.58}}, {"hop": 2, "between_forms": ["H", "G"], "atoms_that_move_A": [["O", 1.35]], "O_at_the_top": {"height_A": 0.75, "neighbours_A": {"Ir": [1.9, 1.9, 1.95]}, "next_atom_beyond_those_A": 2.48, "Voronoi_volume_A3": 10.9, "Bader_charge_e": -0.92}, "top_over_its_two_ends_eV": {"r²SCAN": [0.3, 0.39]}, "top_over_the_lowest_form_eV": {"r²SCAN": 2.23}}, {"hop": 3, "between_forms": ["E", "C"], "atoms_that_move_A": [["O", 1.92], ["Ir", 1.77]], "O_at_the_top": {"height_A": 1.85, "neighbours_A": {"Ir": [1.92, 1.97, 1.97]}, "next_atom_beyond_those_A": 2.35, "Voronoi_volume_A3": 10.3, "Bader_charge_e": -0.94}, "top_over_its_two_ends_eV": {"r²SCAN": [1.25, 2.18]}, "top_over_the_lowest_form_eV": {"r²SCAN": 2.34}}, {"hop": 4, "between_forms": ["D", "F"], "atoms_that_move_A": [["O", 2.73]], "O_at_the_top": {"height_A": 1.16, "neighbours_A": {"Ir": [1.89, 2.0, 2.1, 2.36, 2.38, 2.51]}, "next_atom_beyond_those_A": 2.83, "Voronoi_volume_A3": 10.3, "Bader_charge_e": -0.91}, "top_over_its_two_ends_eV": {"r²SCAN": [1.65, 1.1]}, "top_over_the_lowest_form_eV": {"r²SCAN": 2.36}}, {"hop": 5, "between_forms": ["F", "G"], "atoms_that_move_A": [["O", 2.06]], "O_at_the_top": {"height_A": 1.64, "neighbours_A": {"Ir": [1.97, 1.97, 2.1, 2.11]}, "next_atom_beyond_those_A": 2.53, "Voronoi_volume_A3": 9.9, "Bader_charge_e": -0.94}, "top_over_its_two_ends_eV": {"r²SCAN": [1.45, 0.87]}, "top_over_the_lowest_form_eV": {"r²SCAN": 2.71}}], "lowest_route_along_[1-10]": {"hops_in_a_repeat": 2, "repeat_A": {"[1-10]": 2.72, "[22-1]": 0.0}, "highest_hop": 1, "migration_barrier_eV": {"r²SCAN": 0.58, "PBEsol": 0.39, "RPBE": 0.39}}, "lowest_route_along_[22-1]": {"hops_in_a_repeat": 9, "repeat_A": {"[1-10]": 5.44, "[22-1]": 11.54}, "highest_hop": 5, "migration_barrier_eV": {"r²SCAN": 2.71, "PBEsol": 2.59, "RPBE": 2.44}}}], "result": {"in the perfect crystal": {"carried_in_r²SCAN_by": "O as an interstitial", "activation_energy_eV": {"r²SCAN": 2.86, "PBEsol": 2.65, "RPBE": 2.63}}, "along [1-10]": {"carried_in_r²SCAN_by": "O as an interstitial", "activation_energy_eV": {"r²SCAN": 0.83, "PBEsol": 0.54, "RPBE": 0.67}}, "along [22-1]": {"carried_in_r²SCAN_by": "O as an interstitial", "activation_energy_eV": {"r²SCAN": 2.95, "PBEsol": 2.73, "RPBE": 2.72}}, "segregation_energy_eV_negative_if_bound": {"r²SCAN": -1.52, "PBEsol": -1.56, "RPBE": -1.37}, "easiest_top_over_the_lowest_state_in_the_perfect_crystal_eV": {"r²SCAN": -0.69, "PBEsol": -1.01, "RPBE": -0.7}, "easiest_direction_less_the_perfect_crystal_eV": {"r²SCAN": -2.04, "PBEsol": -2.11, "RPBE": -1.96}, "agreement": "The methods agree on the sign. In r²SCAN, PBEsol and RPBE the activation energy is lower along the boundary. They span 0.15 eV, or 7% of the largest.", "with_the_segregation_energy_counted": {"about": "That difference plus the segregation energy is the change in the activation energy of the flux of O, while it's dilute and in equilibrium with the perfect crystal. A strongly bound one soon fills its sites, and then gains less.", "easiest_direction_less_the_perfect_crystal_eV": {"r²SCAN": -3.56, "PBEsol": -3.66, "RPBE": -3.33}, "agreement": "The methods agree on the sign. In r²SCAN, PBEsol and RPBE that flux has a lower activation energy along the boundary. They span 0.33 eV, or 9% of the largest."}, "log10_rates": {"about": "The common logarithm of (kT/h) exp(−E/kT), per second, with that activation energy as E. The prefactor is assumed, and entropies and correlation are left out, so it may be off by a few powers of ten.", "at_100_C": {"easiest direction": {"r²SCAN": 1.7, "PBEsol": 5.6, "RPBE": 3.8, "spread": 3.9}, "perfect crystal": {"r²SCAN": -25.7, "PBEsol": -22.9, "RPBE": -22.6, "spread": 3.1}}, "at_400_C": {"easiest direction": {"r²SCAN": 6.9, "PBEsol": 9.1, "RPBE": 8.1, "spread": 2.2}, "perfect crystal": {"r²SCAN": -8.3, "PBEsol": -6.7, "RPBE": -6.5, "spread": 1.8}}}}, "structures": {"of": "O as an interstitial, at the boundary, relaxed in r²SCAN", "cell_A": [[10.8752, 0.0, 0.0], [5.4376, 11.5349, 0.0], [0.0, 0.0, 23.2829]], "boundary_at_z_A": 11.64, "symbols": "Ir Ir Ir Ir Ir Ir Ir Ir Ir Ir Ir Ir Ir Ir Ir Ir Ir Ir Ir Ir Ir Ir Ir Ir Ir Ir Ir Ir Ir Ir Ir Ir Ir Ir Ir Ir Ir Ir Ir Ir Ir Ir Ir Ir Ir Ir Ir Ir Ir Ir Ir Ir Ir Ir Ir Ir Ir Ir Ir Ir Ir Ir Ir Ir Ir Ir Ir Ir Ir Ir Ir Ir Ir Ir Ir Ir Ir Ir Ir Ir Ir Ir Ir Ir Ir Ir Ir Ir Ir Ir Ir Ir Ir Ir Ir Ir Ir Ir Ir Ir Ir Ir Ir Ir Ir Ir Ir Ir Ir Ir Ir Ir Ir Ir Ir Ir Ir Ir Ir Ir Ir Ir Ir Ir Ir Ir Ir Ir Ir Ir Ir Ir Ir Ir Ir Ir Ir Ir Ir Ir Ir Ir Ir Ir Ir Ir Ir Ir Ir Ir Ir Ir Ir Ir Ir Ir Ir Ir Ir Ir Ir Ir Ir Ir Ir Ir Ir Ir Ir Ir Ir Ir Ir Ir Ir Ir Ir Ir Ir Ir Ir Ir Ir Ir Ir Ir Ir Ir Ir Ir Ir Ir Ir Ir Ir Ir Ir Ir Ir Ir O", "lowest_form_A": [[2.04, 9.46, 0.51], [0.68, 4.57, 0.57], [0.68, 0.23, 0.78], [0.68, 7.23, 1.7], [2.04, 2.5, 1.78], [2.04, 4.4, 21.48], [0.68, 8.8, 21.66], [2.04, 1.82, 22.41], [2.04, 6.69, 22.83], [4.76, 9.46, 0.51], [3.4, 4.57, 0.57], [3.4, 0.23, 0.78], [3.4, 7.23, 1.7], [4.76, 2.5, 1.78], [4.76, 4.4, 21.48], [3.4, 8.8, 21.66], [4.76, 1.82, 22.41], [4.76, 6.69, 22.83], [7.48, 9.46, 0.51], [6.12, 4.57, 0.57], [6.12, 0.23, 0.78], [6.12, 7.23, 1.7], [7.48, 2.5, 1.78], [7.48, 4.4, 21.48], [6.12, 8.8, 21.66], [7.48, 1.82, 22.41], [7.48, 6.69, 22.83], [10.2, 9.46, 0.51], [8.84, 4.57, 0.57], [8.84, 0.23, 0.78], [8.84, 7.23, 1.7], [10.2, 2.5, 1.78], [10.2, 4.4, 21.48], [8.84, 8.8, 21.66], [10.2, 1.82, 22.41], [10.2, 6.69, 22.83], [0.68, 9.69, 2.72], [2.04, 5.18, 2.87], [0.68, 0.71, 3.38], [2.03, 7.75, 3.95], [0.68, 3.26, 4.18], [2.04, 10.37, 4.88], [0.68, 5.82, 5.19], [2.04, 1.36, 5.62], [0.68, 8.43, 6.2], [2.04, 3.88, 6.46], [0.68, 10.96, 7.14], [2.04, 6.5, 7.47], [0.68, 1.92, 7.92], [2.04, 9.03, 8.5], [0.68, 4.56, 8.64], [2.03, 0.05, 9.48], [0.68, 7.11, 9.8], [2.04, 2.73, 10.02], [0.68, 9.68, 10.77], [0.68, 4.86, 11.19], [0.68, 2.2, 12.18], [2.04, 7.01, 12.18], [2.01, 11.37, 12.36], [2.04, 4.36, 13.37], [0.68, 9.11, 13.44], [2.04, 1.86, 14.37], [0.68, 6.4, 14.51], [2.04, 10.85, 15.03], [0.68, 3.78, 15.61], [2.04, 8.29, 15.84], [0.68, 1.18, 16.54], [2.04, 5.71, 16.84], [0.68, 10.18, 17.27], [2.04, 3.1, 17.86], [0.68, 7.65, 18.11], [2.04, 0.57, 18.78], [0.68, 5.03, 19.12], [2.04, 9.58, 19.55], [0.68, 2.5, 20.16], [2.03, 6.95, 20.29], [0.68, 11.44, 21.09], [3.4, 9.69, 2.72], [4.76, 5.18, 2.87], [3.4, 0.71, 3.38], [4.76, 7.75, 3.96], [3.4, 3.26, 4.18], [4.76, 10.37, 4.88], [3.39, 5.82, 5.18], [4.76, 1.35, 5.62], [3.39, 8.43, 6.18], [4.75, 3.87, 6.46], [3.4, 10.96, 7.14], [4.75, 6.49, 7.45], [3.4, 1.93, 7.9], [4.74, 9.02, 8.45], [3.4, 4.57, 8.63], [4.75, 0.07, 9.46], [3.39, 7.1, 9.78], [4.76, 2.73, 10.01], [3.4, 9.66, 10.79], [3.4, 4.88, 11.2], [3.44, 2.3, 12.18], [4.76, 7.11, 12.11], [4.55, 11.56, 12.39], [4.77, 4.35, 13.38], [3.4, 9.06, 13.48], [4.76, 1.85, 14.37], [3.4, 6.41, 14.5], [4.76, 10.84, 15.03], [3.4, 3.78, 15.62], [4.74, 8.28, 15.89], [3.4, 1.17, 16.54], [4.76, 5.7, 16.85], [3.4, 10.19, 17.28], [4.76, 3.1, 17.86], [3.39, 7.65, 18.12], [4.76, 0.57, 18.79], [3.4, 5.03, 19.13], [4.76, 9.59, 19.55], [3.4, 2.5, 20.17], [4.75, 6.96, 20.29], [3.4, 11.44, 21.09], [6.12, 9.68, 2.72], [7.48, 5.18, 2.87], [6.12, 0.71, 3.38], [7.48, 7.75, 3.96], [6.12, 3.26, 4.18], [7.48, 10.37, 4.88], [6.12, 5.82, 5.19], [7.48, 1.35, 5.62], [6.12, 8.43, 6.19], [7.48, 3.87, 6.46], [6.12, 10.96, 7.14], [7.48, 6.49, 7.45], [6.12, 1.92, 7.9], [7.5, 9.02, 8.45], [6.12, 4.55, 8.62], [7.49, 0.07, 9.46], [6.12, 7.0, 9.72], [7.47, 2.73, 10.01], [6.12, 9.45, 10.59], [6.12, 4.85, 11.2], [6.12, 2.17, 12.17], [7.47, 7.11, 12.12], [7.69, 11.56, 12.39], [7.46, 4.35, 13.38], [6.12, 8.86, 13.73], [7.47, 1.85, 14.37], [6.12, 6.37, 14.55], [7.48, 10.84, 15.03], [6.12, 3.77, 15.63], [7.5, 8.28, 15.89], [6.12, 1.17, 16.55], [7.48, 5.7, 16.85], [6.12, 10.19, 17.28], [7.48, 3.1, 17.86], [6.12, 7.65, 18.12], [7.48, 0.57, 18.79], [6.12, 5.02, 19.14], [7.48, 9.59, 19.55], [6.12, 2.5, 20.17], [7.48, 6.96, 20.29], [6.12, 11.44, 21.09], [8.84, 9.69, 2.72], [10.2, 5.18, 2.87], [8.84, 0.71, 3.38], [10.2, 7.75, 3.95], [8.84, 3.26, 4.18], [10.2, 10.37, 4.88], [8.84, 5.82, 5.18], [10.2, 1.36, 5.62], [8.85, 8.43, 6.18], [10.2, 3.88, 6.46], [8.84, 10.96, 7.14], [10.2, 6.5, 7.47], [8.83, 1.93, 7.9], [10.2, 9.03, 8.5], [8.84, 4.57, 8.63], [10.21, 0.05, 9.48], [8.85, 7.1, 9.78], [10.2, 2.73, 10.02], [8.84, 9.66, 10.79], [8.84, 4.88, 11.2], [8.79, 2.3, 12.18], [10.2, 7.01, 12.18], [10.23, 11.37, 12.36], [10.19, 4.36, 13.37], [8.84, 9.06, 13.48], [10.19, 1.86, 14.37], [8.84, 6.41, 14.5], [10.2, 10.85, 15.03], [8.83, 3.78, 15.62], [10.2, 8.29, 15.84], [8.83, 1.17, 16.54], [10.2, 5.71, 16.84], [8.84, 10.19, 17.28], [10.2, 3.1, 17.86], [8.84, 7.65, 18.12], [10.2, 0.57, 18.78], [8.84, 5.03, 19.13], [10.2, 9.58, 19.55], [8.84, 2.5, 20.17], [10.2, 6.95, 20.29], [8.84, 11.44, 21.09], [6.12, 10.33, 12.35]], "top_of_the_easiest_route_A": [[2.04, 9.46, 0.51], [0.68, 4.57, 0.57], [0.68, 0.23, 0.78], [0.68, 7.23, 1.7], [2.04, 2.5, 1.78], [2.04, 4.4, 21.48], [0.68, 8.8, 21.66], [2.04, 1.82, 22.41], [2.04, 6.69, 22.83], [4.76, 9.46, 0.51], [3.4, 4.57, 0.57], [3.4, 0.23, 0.78], [3.4, 7.23, 1.7], [4.76, 2.5, 1.78], [4.76, 4.4, 21.48], [3.4, 8.8, 21.66], [4.76, 1.82, 22.41], [4.76, 6.69, 22.83], [7.48, 9.46, 0.51], [6.12, 4.57, 0.57], [6.12, 0.23, 0.78], [6.12, 7.23, 1.7], [7.48, 2.5, 1.78], [7.48, 4.4, 21.48], [6.12, 8.8, 21.66], [7.48, 1.82, 22.41], [7.48, 6.69, 22.83], [10.2, 9.46, 0.51], [8.84, 4.57, 0.57], [8.84, 0.23, 0.78], [8.84, 7.23, 1.7], [10.2, 2.5, 1.78], [10.2, 4.4, 21.48], [8.84, 8.8, 21.66], [10.2, 1.82, 22.41], [10.2, 6.69, 22.83], [0.68, 9.7, 2.71], [2.04, 5.19, 2.88], [0.68, 0.72, 3.38], [2.03, 7.77, 3.96], [0.68, 3.28, 4.18], [2.03, 10.39, 4.88], [0.67, 5.85, 5.19], [2.04, 1.38, 5.61], [0.67, 8.45, 6.2], [2.03, 3.91, 6.45], [0.66, 10.97, 7.13], [2.04, 6.54, 7.47], [0.66, 1.98, 7.89], [2.02, 9.06, 8.51], [0.67, 4.62, 8.62], [1.99, 0.11, 9.36], [0.67, 7.15, 9.82], [2.08, 2.82, 9.97], [0.64, 9.72, 10.78], [0.68, 4.91, 11.17], [0.7, 2.43, 12.14], [2.05, 6.98, 12.2], [2.02, 11.3, 12.41], [2.06, 4.36, 13.37], [0.69, 9.02, 13.47], [2.05, 1.77, 14.3], [0.68, 6.36, 14.53], [2.04, 10.82, 15.03], [0.69, 3.74, 15.6], [2.04, 8.26, 15.84], [0.68, 1.16, 16.53], [2.04, 5.68, 16.84], [0.69, 10.17, 17.28], [2.04, 3.09, 17.85], [0.69, 7.63, 18.11], [2.04, 0.56, 18.79], [0.68, 5.01, 19.12], [2.04, 9.58, 19.55], [0.68, 2.49, 20.16], [2.04, 6.94, 20.29], [0.68, 11.44, 21.08], [3.4, 9.7, 2.72], [4.76, 5.19, 2.88], [3.4, 0.72, 3.38], [4.75, 7.77, 3.96], [3.39, 3.28, 4.17], [4.75, 10.39, 4.88], [3.39, 5.84, 5.19], [4.76, 1.37, 5.61], [3.39, 8.45, 6.2], [4.75, 3.89, 6.45], [3.38, 10.97, 7.12], [4.76, 6.53, 7.47], [3.41, 1.97, 7.88], [4.75, 9.05, 8.51], [3.4, 4.61, 8.62], [4.73, 0.1, 9.46], [3.39, 7.14, 9.81], [4.77, 2.75, 9.99], [3.36, 9.7, 10.76], [3.42, 4.88, 11.18], [3.47, 2.34, 12.18], [4.78, 7.01, 12.18], [4.72, 11.18, 12.48], [4.78, 4.35, 13.36], [3.4, 9.04, 13.46], [4.77, 1.82, 14.34], [3.4, 6.38, 14.52], [4.76, 10.81, 15.07], [3.41, 3.75, 15.6], [4.76, 8.26, 15.86], [3.41, 1.16, 16.53], [4.76, 5.68, 16.84], [3.4, 10.17, 17.28], [4.76, 3.09, 17.85], [3.4, 7.63, 18.11], [4.76, 0.56, 18.78], [3.4, 5.01, 19.13], [4.76, 9.58, 19.56], [3.4, 2.49, 20.16], [4.76, 6.95, 20.29], [3.4, 11.44, 21.08], [6.12, 9.7, 2.72], [7.47, 5.19, 2.88], [6.12, 0.72, 3.38], [7.47, 7.78, 3.96], [6.11, 3.27, 4.17], [7.47, 10.39, 4.88], [6.11, 5.85, 5.2], [7.47, 1.37, 5.61], [6.11, 8.46, 6.2], [7.47, 3.89, 6.45], [6.1, 10.98, 7.12], [7.47, 6.53, 7.47], [6.12, 1.95, 7.89], [7.46, 9.05, 8.52], [6.12, 4.58, 8.62], [7.45, 0.1, 9.44], [6.11, 7.08, 9.78], [7.48, 2.75, 10.01], [6.07, 9.5, 10.84], [6.14, 4.84, 11.18], [6.13, 2.08, 12.14], [7.48, 7.0, 12.18], [7.46, 11.01, 12.61], [7.49, 4.31, 13.35], [6.11, 8.93, 13.58], [7.49, 1.83, 14.35], [6.13, 6.34, 14.53], [7.49, 10.82, 15.13], [6.13, 3.75, 15.6], [7.48, 8.27, 15.88], [6.13, 1.15, 16.53], [7.49, 5.68, 16.84], [6.12, 10.16, 17.3], [7.48, 3.09, 17.85], [6.12, 7.62, 18.11], [7.48, 0.56, 18.78], [6.12, 5.01, 19.14], [7.48, 9.58, 19.56], [6.12, 2.49, 20.16], [7.48, 6.95, 20.28], [6.12, 11.44, 21.09], [8.83, 9.7, 2.72], [10.19, 5.19, 2.88], [8.84, 0.72, 3.38], [10.19, 7.77, 3.96], [8.83, 3.28, 4.17], [10.2, 10.39, 4.87], [8.83, 5.85, 5.2], [10.19, 1.38, 5.61], [8.83, 8.46, 6.2], [10.19, 3.9, 6.45], [8.81, 10.98, 7.16], [10.19, 6.54, 7.47], [8.82, 1.95, 7.89], [10.18, 9.06, 8.51], [8.83, 4.59, 8.62], [10.14, 0.08, 9.37], [8.83, 7.13, 9.82], [10.17, 2.76, 9.99], [8.82, 9.69, 10.78], [8.84, 4.86, 11.18], [8.87, 2.01, 12.12], [10.2, 6.98, 12.21], [10.13, 11.36, 12.39], [10.2, 4.32, 13.36], [8.88, 8.96, 13.53], [10.22, 1.8, 14.32], [8.83, 6.37, 14.53], [10.21, 10.82, 15.03], [8.85, 3.75, 15.6], [10.2, 8.27, 15.84], [8.85, 1.16, 16.53], [10.2, 5.68, 16.84], [8.85, 10.17, 17.3], [10.2, 3.09, 17.85], [8.85, 7.63, 18.11], [10.2, 0.56, 18.78], [8.84, 5.01, 19.13], [10.2, 9.58, 19.56], [8.84, 2.49, 20.16], [10.2, 6.95, 20.29], [8.84, 11.44, 21.09], [1.27, 0.68, 11.26]]}, "run_times": ["search for forms and paths on the learned potential PET-MAD, 17 runs (108 to 201 atoms): 3 to 5,973 s each on 8 vCPUs (AMD EPYC, Intel Xeon).", "search for forms and paths on the learned potential PET-MAD (201 atoms): 7,874 s on 16 vCPUs (AMD EPYC).", "r²SCAN relaxations of forms, paths and saddles in the DFT code, 49 runs (200 to 201 atoms): 178 to 4,743 s each on 16 vCPUs (AMD EPYC, AMD EPYC 9755, Intel Xeon, Intel Xeon 6975P-C, Intel Xeon Platinum 8488C).", "r²SCAN single point, with a search for lower electronic states, in the DFT code (200 atoms): 1,244 s on 32 vCPUs (AMD EPYC).", "PBEsol stresses of the perfect crystal, for its lattice, in the DFT code (1 atoms): 5 s on 16 vCPUs (AMD EPYC).", "PBEsol single point, with a search for lower electronic states, in the DFT code, 6 runs (108 to 201 atoms): 28 to 43 s each on one H100.", "RPBE stresses of the perfect crystal, for its lattice, in the DFT code (1 atoms): 5 s on 16 vCPUs (AMD EPYC).", "RPBE single point, with a search for lower electronic states, in the DFT code, 6 runs (108 to 201 atoms): 30 to 49 s each on one H100.", "r²SCAN single point, with a search for lower electronic states, in the DFT code, 16 runs (109 to 201 atoms): 42 to 92 s each on one H100.", "r²SCAN single point, with a search for lower electronic states, in the DFT code, 2 runs (108 to 200 atoms): 49 to 76 s each on one H200.", "r²SCAN relaxations of forms, paths and saddles in the DFT code, 5 runs (108 to 109 atoms): 278 to 2,405 s each on 8 vCPUs (AMD EPYC, Intel Xeon).", "r²SCAN single point, with a search for lower electronic states, in the DFT code (108 atoms): 643 s on 16 vCPUs (Intel Xeon 6975P-C).", "PBEsol single point, with a search for lower electronic states, in the DFT code, 2 runs (109 atoms): 147 to 233 s each on 16 vCPUs (AMD EPYC 9755, Intel Xeon).", "RPBE single point, with a search for lower electronic states, in the DFT code, 2 runs (109 atoms): 209 to 275 s each on 16 vCPUs (AMD EPYC 9755, Intel Xeon).", "PBEsol single point, with a search for lower electronic states, in the DFT code (108 atoms): 22 s on one H200.", "RPBE single point, with a search for lower electronic states, in the DFT code (108 atoms): 22 s on one H200."]}